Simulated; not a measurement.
{"property": "nucleation of a metal on a surface: a small cluster, flat against heaped", "metal": "Co", "atoms": 5, "substrate": "Si(111), with one CH₃ on each top Si atom", "series": ["Co clusters on Si(111), with one CH₃ on each top Si atom, by the number of atoms", "Clusters of 5 atoms on Si(111), with one CH₃ on each top Si atom, by the metal", "Clusters of 5 Co atoms, by the substrate"], "slab": "The slab was cut from the bulk crystal, with 3 bilayers and an H-capped back. The lowest bilayer and its H are held. Its cell has 99 atoms. A cluster on top may be only metastable, and bindings can't be compared between metals here.", "method": "Plane-wave PAW DFT, with a dipole correction, a 2×2 k-mesh and 0.03 eV of Gaussian smearing, from which the energies are extrapolated to none. r²SCAN+rVV10 (cutoff 510 eV) chose the structures. PBEsol (510 eV) and rev-vdW-DF2 (510 eV) relaxed those again wherever they give a value, with no wider search. All are on r²SCAN+rVV10's lattice. In the DFT code each final energy had a search for lower electronic states with collinear spins, which doesn't try every magnetic order. There is no spin–orbit, zero-point or thermal term, and no vibrations were calculated. The free atom is in each method's lowest state, which needn't be the real atom's.", "search": "The learned potentials PET-MAD-S v1.6.0 and PET-OMat-S v1.0.0 (with D3) and a third one relaxed 550 random, grown and altered starts, some of them as deep as the lone adatom, and any that split or came within 4.3 Å of its periodic image was dropped. r²SCAN+rVV10 at 450 eV on a 1×1 k-mesh shifted off Γ began to relax 37 of their low structures, and went on with 16, of which 11 had the full settings. A potential also chose some of the relaxations' steps, but every structure here ends on DFT's own forces (at most 0.06 eV/Å, or 0.08 in the other relaxed methods). PBEsol's values for the flat cluster of 2 are from another structure, which another search had chosen, and which is 0.07 eV lower in that method. The lone adatom was relaxed from a structure that another search had found.", "definitions": "A cluster is heaped if an atom sits on top of others, or stands over 1.2 Å above one and clearly further from the slab, so an upright one counts. Any other is called flat, and can be tilted, puckered or even three-dimensional. Either may be a saddle. One under which a bond of the slab has parted counts apart, as reacted. Reactions, alloying and defects weren't searched for. But for their difference, the energies are of the lower of flat and heaped, and a positive binding is a gain.", "known_errors": "This method missed our own marks against measurements. In r²SCAN+rVV10, dimers' binding on metals had a median error of 47% (0.09 eV; always guessing the measured median gives 34%), too strong in 6 of 14, with the right sign in 10 of 11 changes over 0.1 eV. Lone atoms' binding, nearly all on metals, had a median error of 26% (0.53 eV; always guessing the measured median gives 15%), too strong in 21 of 26, with the right sign in 48 of 62 changes over 0.1 eV. Whether the flat cluster of six is the lower gave the observed wetting in 50 of 59 pairs, and wrongly said 'wets' in 9 and 'does not wet' in 0, while guessing that metals alone are wetted gets 50. No nitride, silica or passivated face was among these. A search of twice the effort from another seed, on 25 random pairs of this sort, ended over 0.1 eV lower for 8 of 129 structures and as much higher for 1 (by at most 1.2 eV, or 11% of that one's binding against free atoms). It found 6 forms that the first hadn't, and missed 3. With a denser mesh (and a metal one layer thicker) or a wider sheet, the binding per atom of 12 clusters of four against free atoms moved by at most 0.09 eV (2%). Heaped less flat moved by at most 0.11 eV (10% of its mean size), but for one case whose new search missed the lowest heap, by 2.0 eV.", "doubts": ["Some of these results are doubtful; see the notes after them."], "note": "Its flat form's atoms differ in height by 1.9 Å, so that form isn't a level layer. Its heaped form reaches 0.8 Å deeper than the flat one, into the surface or a hollow of it, and so isn't a mound on top.", "energies_eV": {"heaped less flat, for the whole cluster (positive if flat is lower)": {"r²SCAN+rVV10": -0.01}, "binding per atom, against lone adatoms": {"r²SCAN+rVV10": 0.66, "PBEsol": 0.82, "rev-vdW-DF2": 0.86}, "binding of the last atom, against a lone adatom": {"r²SCAN+rVV10": 1.14, "PBEsol": 1.35, "rev-vdW-DF2": 1.46}, "energy per atom over the bulk metal": {"r²SCAN+rVV10": 0.96, "PBEsol": 0.36, "rev-vdW-DF2": 0.7}, "binding per atom, against free atoms": {"r²SCAN+rVV10": 3.93, "PBEsol": 5.46, "rev-vdW-DF2": 4.47}, "binding against two clusters, of 3 and 2 atoms": {"r²SCAN+rVV10": 1.81, "PBEsol": 2.22, "rev-vdW-DF2": 2.14}}, "agreement_on_the_sign": {"binding per atom, against lone adatoms": "all 3 methods agree"}, "changes_of_form": ["In PBEsol the heaped cluster became flat.", "In rev-vdW-DF2 the heaped cluster became flat."], "reacted_over_the_lowest_intact_in_r²SCAN+rVV10_eV": 2.98, "structures_in_r²SCAN+rVV10": {"surface_cell_ang": [[11.53, 0.0], [-5.77, 9.99]], "flat": {"shape": "three-dimensional", "raised_atoms": 0, "distances_between_neighbours_ang": [2.64, 2.67, 2.68, 2.86], "each_atom's_nearest_in_the_slab_ang": ["Si 2.26, Si 2.30, Si 2.40, Si 2.44, Si 2.47, Si 2.56", "Si 2.29, Si 2.32, Si 2.38, Si 2.38, Si 2.39, Si 2.51", "Si 2.25, Si 2.33, Si 2.37, Si 2.47, Si 2.50, Si 2.53", "Si 2.23, Si 2.30, Si 2.33, Si 2.34, Si 2.38, Si 2.39", "Si 2.27, Si 2.31, Si 2.34, Si 2.34, Si 2.37, Si 2.43"], "heights_over_the_clean_slab's_highest_atom_but_H_ang": [-4.16, -2.91, -4.64, -4.78, -3.04], "largest_move_of_a_slab_atom_but_H_ang": 0.73, "bader_charge_e": -1.31, "atoms'_Hirshfeld_moments_muB": [1.0, 0.9, 1.0, 0.6, 0.8], "moment_of_the_cell_muB": 5.0, "highest_filled_and_lowest_empty_level_on_the_mesh_from_the_vacuum_eV": [-3.32, -3.24], "binding_within_the_cluster_lifted_off_and_frozen_eV": 5.8, "binding_of_that_frozen_cluster_to_the_slab_eV": 13.84, "distance_to_its_periodic_image_ang": 6.7, "atoms_from_its_middle_ang": ["Co -1.69 0.22 -0.26", "Co 0.69 -0.74 1.00", "Co 0.15 -2.72 -0.73", "Co 1.92 0.67 -0.87", "Co -1.07 2.57 0.87"], "nearest_slab_atoms_ang": ["Si 0.00 1.79 -1.07", "Si -1.81 -1.78 -1.31", "Si 0.95 1.56 1.11", "Si -1.35 -1.77 1.03", "Si -1.09 0.53 1.95", "Si 2.21 -1.62 -0.81", "Si 2.12 2.74 -1.93", "Si 0.16 -0.52 -1.86", "Si 0.61 3.70 2.03", "Si -1.40 4.89 1.19", "Si 0.34 -5.05 -1.12", "Si 0.63 -2.86 2.07", "Si 2.71 -1.93 1.45", "Si 4.09 1.66 -1.06", "Si -3.27 1.56 1.09", "Si 2.63 0.30 2.23", "Si -1.65 -4.00 -1.95", "Si 2.14 -3.76 -1.91", "Si -3.58 1.75 -1.20", "Si 4.04 -0.53 -1.90", "Si -3.64 -0.49 -1.94", "Si -3.29 3.77 1.96", "Si -1.76 3.00 -1.96", "Si 0.52 -5.07 1.22", "Si -1.66 5.19 -1.13"]}, "heaped": {"shape": "three-dimensional", "raised_atoms": 1, "distances_between_neighbours_ang": [2.5, 2.7, 2.73, 2.82], "each_atom's_nearest_in_the_slab_ang": ["Si 2.28, Si 2.33, Si 2.33, Si 2.41, Si 2.46, Si 2.53", "Si 2.24, Si 2.25, Si 2.31, Si 2.35, Si 2.45, Si 2.45", "Si 2.33, Si 2.39, Si 2.46, Si 2.46, Si 2.47, Si 2.47", "Si 2.23, Si 2.30, Si 2.34, Si 2.36, Si 2.37, Si 2.41", "Si 2.28, Si 2.29, Si 2.29, Si 2.31, Si 2.31, Si 2.41"], "heights_over_the_clean_slab's_highest_atom_but_H_ang": [-4.7, -3.03, -3.44, -4.69, -5.59], "largest_move_of_a_slab_atom_but_H_ang": 0.71, "atoms'_Hirshfeld_moments_muB": [0.7, 0.8, 1.1, 0.8, 0.7], "moment_of_the_cell_muB": 4.5, "work_function_eV": 3.28, "binding_within_the_cluster_lifted_off_and_frozen_eV": 5.74, "binding_of_that_frozen_cluster_to_the_slab_eV": 13.91, "distance_to_its_periodic_image_ang": 7.1, "atoms_from_its_middle_ang": ["Co 0.27 -1.73 -0.41", "Co -1.57 -2.08 1.26", "Co 0.75 0.75 0.85", "Co -1.58 1.45 -0.40", "Co 2.14 1.60 -1.30"], "nearest_slab_atoms_ang": ["Si -1.79 -0.76 -0.64", "Si -3.33 -1.34 2.43", "Si -1.45 0.15 1.58", "Si 0.32 2.75 -0.53", "Si 2.28 -0.56 -0.58", "Si 0.19 0.41 -1.52", "Si 2.23 3.90 -1.54", "Si 4.19 0.57 -1.54", "Si 2.51 -0.49 1.74", "Si 0.41 -4.02 -0.82", "Si 0.37 -1.27 2.31", "Si -3.50 2.81 -0.66", "Si 4.13 2.79 -0.67", "Si -3.51 0.55 -1.54", "Si 0.33 -3.60 1.48", "Si -3.43 -3.64 1.59", "Si 2.28 1.80 2.46", "Si -1.54 -2.93 -1.57", "Si 0.31 3.02 1.80", "Si 2.27 -2.76 -1.54", "Si -1.56 3.86 -1.51", "Si -1.53 -4.77 2.36", "Si -1.70 2.16 2.71", "Si 0.35 0.56 -3.89", "Si -3.53 -3.88 -0.74", "Si -3.59 3.10 1.70", "Si 2.27 1.67 -4.67"]}, "reacted": {"shape": "three-dimensional", "distances_between_neighbours_ang": [2.37, 2.49, 2.51, 2.68, 2.97], "each_atom's_nearest_in_the_slab_ang": ["Si 2.23, Si 2.27, Si 2.31, Si 2.32, Si 2.48, Si 2.54", "H 1.74, C 2.10, Si 2.19, Si 2.24, Si 2.26, Si 2.27", "Si 2.32, Si 2.33, Si 2.41, Si 2.43, Si 2.46, Si 2.55", "H 1.87, Si 2.14, Si 2.21, Si 2.31, C 2.33, C 2.34, Si 2.34", "H 1.91, C 2.03, Si 2.24, C 2.30"], "heights_over_the_clean_slab's_highest_atom_but_H_ang": [-1.73, -1.01, -3.46, -1.1, -0.86], "slab_bonds_parted": {"C–Si": 1, "Si–Si": 3}, "largest_move_of_a_slab_atom_but_H_ang": 1.52, "atoms'_Hirshfeld_moments_muB": [0.6, 0.0, 0.8, 0.8, 0.9], "moment_of_the_cell_muB": 3.0, "highest_filled_and_lowest_empty_level_on_the_mesh_from_the_vacuum_eV": [-3.71, -3.5], "distance_to_its_periodic_image_ang": 7.6, "atoms_from_its_middle_ang": ["Co -2.66 0.01 -0.10", "Co -0.85 -1.57 0.62", "Co 1.21 0.14 -1.83", "Co 1.02 1.94 0.53", "Co 1.27 -0.52 0.77"], "nearest_slab_atoms_ang": ["H -0.53 -2.27 2.18", "H 0.64 2.94 2.06", "H 2.49 -0.03 2.16", "C 0.54 -1.79 2.18", "Si -0.15 1.95 -1.26", "Si -0.92 -0.63 -1.35", "Si 2.87 1.08 -0.32", "Si 0.89 -2.17 -0.69", "Si -2.89 -2.43 0.29", "H 2.36 1.74 2.34", "Si -2.56 2.04 -1.11", "Si -0.82 0.64 1.18", "C 2.78 0.95 1.70", "Si -4.78 0.92 -0.17", "Si 1.01 4.11 -0.24", "C 0.90 3.97 1.68", "Si 3.01 -1.22 -0.98", "Si 0.84 -0.11 -4.24", "Si -4.67 -1.27 -0.97", "Si 0.87 2.09 -3.43", "H 0.53 -1.25 3.12", "Si 2.81 -1.17 -3.38", "H 1.18 -2.67 2.28", "H -3.99 0.64 2.22", "H 1.83 4.27 2.16", "H 3.46 -2.33 1.77", "C -4.93 0.94 1.74", "H 3.86 0.99 1.84", "H 0.08 4.57 2.08", "Si -1.13 -1.20 -3.57", "H -1.15 -4.59 2.00", "H -1.94 0.10 3.37"]}}, "lone_adatom": {"binding_against_the_free_atom_eV": {"r²SCAN+rVV10": 3.27, "PBEsol": 4.64, "rev-vdW-DF2": 3.62}, "in_r²SCAN+rVV10": {"each_atom's_nearest_in_the_slab_ang": ["Si 2.32, Si 2.35, Si 2.40, Si 2.50, Si 2.56, Si 2.64"], "heights_over_the_clean_slab's_highest_atom_but_H_ang": [-4.41], "largest_move_of_a_slab_atom_but_H_ang": 0.08, "bader_charge_e": 0.06, "atoms'_Hirshfeld_moments_muB": [1.0], "moment_of_the_cell_muB": 1.0, "highest_filled_and_lowest_empty_level_on_the_mesh_from_the_vacuum_eV": [-3.24, -2.94]}}, "free_atom's_unpaired_electrons": {"r²SCAN+rVV10": 3.0, "PBEsol": 3.0, "rev-vdW-DF2": 3.0, "HSE06+D3(BJ)": 3.0}, "bulk_metal_cohesive_energy_eV": {"r²SCAN+rVV10": 4.89, "PBEsol": 5.82, "rev-vdW-DF2": 5.17}, "fcc_Co_over_the_hcp_that_is_the_reference_eV": {"r²SCAN+rVV10": -0.04, "PBEsol": 0.02, "rev-vdW-DF2": 0.02}, "clean_slab_in_r²SCAN+rVV10": {"band_edges_from_the_vacuum_on_a_3x3_mesh_through_Gamma_eV": [-3.96, -2.72]}, "other_runs": "Those of the lone adatom, the clean slab and the other references are in this pair's record of two atoms, and each smaller cluster's in its own.", "notes_on_the_results": {"doubts": ["The lone adatom lies 4.4 Å below the slab's highest atom but H, and so in the surface or a hollow of it.", "Under the flat cluster of 4, a slab atom over 4.5 Å away moved by 0.4 Å, so its energy may include a change of the surface itself.", "An atom of the flat cluster of 4 lies 4.7 Å below the slab's highest atom but H, and so in the surface or a hollow of it.", "An atom of the heaped cluster of 4 lies 5.1 Å below the slab's highest atom but H, and so in the surface or a hollow of it.", "Under the flat cluster, a slab atom over 4.5 Å away moved by 0.6 Å, so its energy may include a change of the surface itself.", "An atom of the flat cluster lies 4.8 Å below the slab's highest atom but H, and so in the surface or a hollow of it.", "Under the heaped cluster, a slab atom over 4.5 Å away moved by 0.6 Å, so its energy may include a change of the surface itself.", "An atom of the heaped cluster lies 5.6 Å below the slab's highest atom but H, and so in the surface or a hollow of it.", "The cluster that the energies use lies wholly beneath the slab's top layer, so they say nothing of how the metal binds to this surface or wets it."]}, "run_times": ["relaxations with a learned potential, and not DFT, 4 runs (104 atoms): 1 to 33 s each on one shared H100.", "search for a cluster's structures on the learned potential PET-MAD-S v1.6.0 (104 atoms): 809 s on 8 vCPUs (AMD EPYC).", "search for a cluster's structures on the learned potential PET-OMat-S v1.0.0 (104 atoms): 838 s on 8 vCPUs (AMD EPYC).", "r²SCAN+rVV10 points of a first look at a cluster (first steps chosen on PET-MAD-S v1.6.0, corrected to them), in the DFT code, 9 runs (104 atoms): 84 to 197 s each on 8 vCPUs (AMD EPYC).", "r²SCAN+rVV10 points of a first look at a cluster (first steps chosen on PET-OMat-S v1.0.0, corrected to them), in the DFT code, 12 runs (104 atoms): 84 to 373 s each on 8 vCPUs (AMD EPYC, Intel Xeon).", "r²SCAN+rVV10 points of a first look at a cluster, in the DFT code, 2 runs (104 atoms): 173 to 219 s each on 8 vCPUs (AMD EPYC).", "r²SCAN+rVV10 points that relax a cluster (first steps chosen on PET-OMat-S v1.0.0, corrected to them), in the DFT code, 8 runs (104 atoms): 76 to 1,362 s each on 8 vCPUs (AMD EPYC).", "r²SCAN+rVV10 points that relax a cluster, with the search for lower states (first steps chosen on PET-OMat-S v1.0.0, corrected to them), in the DFT code, 5 runs (104 atoms): 823 to 2,156 s each on 16 vCPUs (AMD EPYC, Intel Xeon).", "search for a cluster's structures at the lone adatom's depth, on the learned potential PET-MAD-S v1.6.0, 3 runs (104 atoms): 130 to 312 s each on 16 vCPUs (AMD EPYC, Intel Xeon).", "search for a cluster's structures at the lone adatom's depth, on the learned potential PET-OMat-S v1.0.0, 3 runs (104 atoms): 148 to 328 s each on 16 vCPUs (AMD EPYC).", "r²SCAN+rVV10 points that relax a cluster (first steps chosen on PET-MAD-S v1.6.0, corrected to them), in the DFT code, 3 runs (104 atoms): 54 to 401 s each on 8 vCPUs (AMD EPYC, Intel Xeon).", "r²SCAN+rVV10 points that relax a cluster, with the search for lower states (first steps chosen on PET-MAD-S v1.6.0, corrected to them), in the DFT code, 2 runs (104 atoms): 872 to 1,433 s each on 16 vCPUs (Intel Xeon).", "r²SCAN+rVV10 points of a first look at a cluster (first steps chosen on PET-MAD-S v1.6.0, corrected to them), in the DFT code, 6 runs (104 atoms): 19 to 39 s each on one H100.", "r²SCAN+rVV10 points of a first look at a cluster (first steps chosen on PET-OMat-S v1.0.0, corrected to them), in the DFT code, 8 runs (104 atoms): 17 to 44 s each on one H100.", "r²SCAN+rVV10 points that relax a cluster (first steps chosen on PET-OMat-S v1.0.0, corrected to them), in the DFT code, 3 runs (104 atoms): 14 to 26 s each on one H100.", "r²SCAN+rVV10 points that relax a cluster, with the search for lower states (first steps chosen on PET-OMat-S v1.0.0, corrected to them), in the DFT code, 3 runs (104 atoms): 44 to 59 s each on one H100.", "r²SCAN+rVV10 points that relax a cluster (first steps chosen on PET-MAD-S v1.6.0, corrected to them), in the DFT code, 2 runs (104 atoms): 31 to 33 s each on one H100.", "r²SCAN+rVV10 points that relax a cluster, with the search for lower states (first steps chosen on PET-MAD-S v1.6.0, corrected to them), in the DFT code (104 atoms): 56 s on one H100.", "PBEsol points that relax a cluster, with the search for lower states (first steps chosen on PET-OMat-S v1.0.0, corrected to them), in the DFT code, 2 runs (104 atoms): 32 to 40 s each on one H100.", "rev-vdW-DF2 points that relax a cluster, with the search for lower states (first steps chosen on PET-OMat-S v1.0.0, corrected to them), in the DFT code, 2 runs (104 atoms): 42 to 71 s each on one H100.", "r²SCAN+rVV10 single points of a cluster lifted off its slab, with the search for lower states, in the DFT code, 2 runs (5 atoms): 60 to 72 s each on one H100."]}